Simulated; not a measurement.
{"series": "Defects on a site of Ge in quartz-type GeO2, at the charge +1", "what_changes": "the guest", "about": "These values are gathered from the members' own records, and the series may have further members that aren't given here. A pair of members is compared in the methods that have both. The methods disagree on it if two put it in opposite orders, each by more than any stated margin, and it's otherwise too close to tell if one is within that margin. Signs are counted likewise. A percentage is null where the mean size is within the margin. Agreement between methods doesn't show that they're right.", "quantities": [{"quantity": "the relaxation volume with the Fermi level tied to the conduction band's edge, in Å³", "methods_and_checks": ["Plane-wave PAW DFT, from supercells' stresses, with each method on its own lattice. Against measurements, and as a share of their mean size, HSE06 missed the volumes of 12 dopants in Si, Ge, GaAs and diamond by 20% on average, the pressure shifts of 16 levels in Si, Ge, GaAs and InP by 19%, and the traceless dipoles of 6 defects in Si and diamond by 26%, with every clear sign right. Most of those levels' shifts are largely the band's own. No other host was checked, and so no oxide or nitride."], "members": [{"member": "Al on a site of Ge", "HSE06": 13.1, "DD-r²SCAN": 11.4, "HSEsol": 10.0}, {"member": "Hf on a site of Ge", "HSE06": 24.1, "HSEsol": 19.8}, {"member": "P on a site of Ge", "HSE06": -3.6, "DD-r²SCAN": -3.2, "r²SCAN": -3.8}], "agreement": {"margin": 0.7, "all methods": {"on_each_member's_sign": {"agree": 3, "disagree": 0}, "on_each_pair's_order": {"agree": 2, "disagree": 0}}, "DD-r²SCAN against HSE06": {"on_each_member's_sign": {"agree": 2, "disagree": 0}, "on_each_pair's_order": {"agree": 1, "disagree": 0}, "mean_difference": -0.65, "mean_absolute_difference_as_percent_of_the_mean_size": 12.6, "mean_absolute_difference_in_changes_between_members_as_percent_of_their_mean_size": 12.6}, "HSEsol against HSE06": {"on_each_member's_sign": {"agree": 2, "disagree": 0}, "on_each_pair's_order": {"agree": 1, "disagree": 0}, "mean_difference": -3.7, "mean_absolute_difference_as_percent_of_the_mean_size": 19.9, "mean_absolute_difference_in_changes_between_members_as_percent_of_their_mean_size": 10.9}}}]}